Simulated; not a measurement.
{"reaction": "MoO2(acac)2 + N2H4 → MoO2(NH2NH)(acac) + Hacac", "what": "Protolysis in the gas: the NH2NH of N2H4 takes the place of acac on Mo, and that leaves with its H.", "abbreviations": {"Hacac": "acetylacetone (enol), C5H8O2", "acac": "acetylacetonate, C5H7O2"}, "about": "One reaction of two uncharged molecules in the gas. The first is a precursor for atomic layer or chemical vapour deposition, a fragment of one or the product of its earlier exchanges, and the other a co-reactant, etchant, by-product or radical that it may meet. Such reactions run where doses overlap, and are only analogues of those on a surface. The reaction was listed by rule, so the same pair may react faster in another way, and its molecules may never have been made. Each is taken as a monomer, though some, such as BH3 and many of Al's, dimerise. Formulas show which atoms are joined, and no multiple bonds.", "method": {"program": "PySCF 2.15.1, in Gaussian basis sets with density fitting. Elements beyond Kr have scalar-relativistic core potentials, and lighter ones no relativity.", "search": "The learned potential OrbMol-v2 searched each molecule's shapes, conformers and spins. It sought the path from random guesses with the bonds half made, and by drawing the free molecules together, and followed each saddle down on both sides. Isomers of one complex are taken to interconvert freely.", "structures": "The lowest few forms of each molecule and the lowest path's saddles were relaxed in ωB97X-D3(BJ), in def2-TZVP with def2-SVP on C and H. So were that path's intermediates, and the reactants' complex and the deepest one where the potential binds them by over 34 kJ/mol, in one whole spin. That functional also gave the harmonic vibrations (by finite differences), the dipoles, the Mayer bond orders and the Hirshfeld charges, whose free atoms are spherical, spin-restricted Hartree–Fock ones.", "energies": "Single points on those structures in def2-TZVPD, with no counterpoise correction. ωB97M-V is the main method, and each molecule has the spin that is lowest in it. Open shells are unrestricted, and so is a singlet saddle, pair's complex or molecule with a partly filled d shell, where ωB97X-D3(BJ) finds that lower. Those states were tested for stability only in that functional, from which the others start. The d⁰ molecules of Cr, Ru and Os were tested too, unless a doubt says otherwise, but are taken as open shells only where all four functionals prefer that by 8 kJ/mol or more, since exact exchange favours it. Other singlet molecules are restricted and untested. r²SCAN has no exact exchange, and usually puts barriers too low. Spin–orbit coupling is left out, but for the levels of free O, OH and halogen atoms, which are from separate first-order PBE0 runs in our DFT code.", "thermal_terms": "Ideal gases at 1 bar, of rigid rotors with unscaled harmonic vibrations, each in one conformer. The entropy of modes under about 100 cm⁻¹ is damped by Grimme's formula. All the methods share these terms.", "rates": "Transition-state theory from the free reactants over each saddle, with Eckart's tunnelling. That is in series with their meeting, as hard spheres 5 Å across, and with the products' parting, by detailed balance with such a meeting (or for a single product, with its falling apart at kT/h). They're forward rates, in the limit of high pressure, with any complex in a steady state. An error of 10 kJ/mol changes one eightfold at 300 °C. The shared entropies' error can be tenfold too, and isn't in the spread."}, "known_errors": ["Against measurements on small molecules, ωB97M-V missed three of our five marks. Its reaction enthalpies are off by 7 kJ/mol on average (8%) in 27 cases with no transition metal, which passed, and by 20 (24%) in 14 with one, which missed. Its 16 rates of abstraction are off threefold on average, which passed. Its 12 other rates are off twentyfold, and their changes between like cases by 106%, which missed. The worst are its only two of transition metals: Ti(NMe2)4 with NH3 is ten million times too slow, for no known reason, and Fe(CO)4 with H2, which changes spin, 20,000 times too fast. Its 20 activation energies are off by 7 kJ/mol (42%), which missed. In that order CCSD(T), which lacks that Ti case, is off by 6%, 16%, elevenfold, eightfold and 21%. Four more cases have no calculated rate. Nearly all the rates are of silanes and germanes, and none is of Mo, W, Ru, Rh or Ir, nor of an exchange between centres, a silylation, an addition to an oxo or a transfer of O.", "In 47 random cases with a rate, most of them small, a separate search from other random starts gave one over ten times higher in 1 (2%), by 300,000 times, and over ten times lower in 2.", "DFT refines only the potential's lowest saddle for a stage, unless that fails. "], "molecules": {"MoO2(acac)2": {"spin": "singlet", "reacting_bonds": ["Mo–O 2.00 Å, order 0.58; summed over that group's 2 donor atoms, 0.95"], "charges_e": ["Mo +0.93"], "dipole_D": 7.13, "symmetry_number": 2}, "N2H4": {"spin": "singlet", "reacting_bonds": ["H–N 1.02 Å, order 0.99"], "dipole_D": 2.04, "symmetry_number": 2}, "MoO2(NH2NH)(acac)": {"spin": "singlet", "reacting_bonds": ["Mo–N 2.00 Å, order 0.92; summed over that group's 2 donor atoms, 1.31"], "charges_e": ["Mo +0.89"], "dipole_D": 6.95, "symmetry_number": 1}, "Hacac": {"spin": "singlet", "reacting_bonds": ["H–O 1.01 Å, order 0.86"], "dipole_D": 3.23, "symmetry_number": 1}}, "reaction_enthalpy_at_298_K_kJ_mol": {"ωB97M-V": 48.1, "PW6B95-D3(BJ)": 45.4, "PBE0-D3(BJ)": 39.8, "r²SCAN-D4": 45.9, "range": "8.3 kJ/mol, 19% of their mean size", "signs": "agree"}, "of_which_zero_point_kJ_mol": 0.9, "reaction_entropy_at_298_K_J_mol_K": 23.5, "ωB97M-V_reaction_free_energy_at_1_bar_kJ_mol": {"100 °C": 38.9, "200 °C": 35.9, "300 °C": 32.8, "400 °C": 29.6}, "paths": [{"whole_spin": "singlet", "tries": 216, "path": "The lowest found. A lower one may exist.", "stages": [{"saddle_between": "the reactants' complex and the products' complex, by descents in DFT", "imaginary_mode_cm-1": "50i", "enthalpy_over_the_free_reactants_at_298_K_kJ_mol": {"ωB97M-V": 8.9, "PW6B95-D3(BJ)": 10.6, "PBE0-D3(BJ)": 5.3, "r²SCAN-D4": 4.5, "range": "6.1 kJ/mol, of values near zero", "signs": "agree"}, "of_which_zero_point_kJ_mol": 1.1, "entropy_at_298_K_J_mol_K": -179.0, "parting": ["Mo–O 2.31 Å, order 0.25", "H–N 1.65 Å, order 0.19"], "forming": ["Mo–N 2.02 Å, order 0.90; summed over that group's 2 donor atoms, 0.97", "H–O 1.03 Å, order 0.81"], "charge_on_the_first_reactants_atoms_e": -0.02, "structure_Å": "Mo 0.00 0.00 0.00; C -0.29 -0.76 -4.31; H -1.38 -0.86 -4.34; H 0.17 -1.42 -5.06; H -0.05 0.29 -4.55; C 0.18 -1.07 -2.91; O -0.29 -0.29 -2.01; C 1.06 -2.12 -2.67; H 1.41 -2.71 -3.52; C 1.43 -2.53 -1.37; C 2.26 -3.77 -1.19; H 2.91 -3.66 -0.30; H 1.59 -4.62 -1.00; H 2.87 -3.99 -2.08; O 1.06 -1.94 -0.32; C 3.04 0.83 -3.00; H 2.05 1.24 -3.25; H 3.77 1.65 -3.03; H 3.35 0.07 -3.73; C 3.01 0.26 -1.60; O 2.07 0.58 -0.85; C 4.10 -0.57 -1.19; H 4.87 -0.78 -1.94; C 4.33 -1.06 0.08; C 5.57 -1.84 0.38; H 5.30 -2.83 0.77; H 6.14 -1.32 1.17; H 6.21 -1.96 -0.50; O 3.57 -0.93 1.14; O -0.32 1.64 0.08; O -1.38 -0.76 0.57; N 0.90 -1.25 2.56; H 1.39 -2.06 2.18; H -0.09 -1.48 2.55; N 1.13 -0.16 1.67; H 1.19 0.69 2.21; H 2.64 -0.48 1.09"}], "lowest_complexes_found": [{"what": "the reactants' complex", "enthalpy_over_the_free_reactants_at_298_K_kJ_mol": {"ωB97M-V": -34.2, "PW6B95-D3(BJ)": -32.5, "PBE0-D3(BJ)": -33.5, "r²SCAN-D4": -34.6, "range": "2.1 kJ/mol, 6% of their mean size", "signs": "agree"}, "entropy_at_298_K_J_mol_K": -155.1, "parting": ["Mo–O 1.99 Å, order 0.66; summed over that group's 2 donor atoms, 1.03", "H–N 1.01 Å, order 0.99"], "forming": ["Mo–N 3.93 Å, order 0.00", "H–O 2.33 Å, order 0.00"], "charge_on_the_first_reactants_atoms_e": 0.04}]}], "rates": {"°C": [100, 200, 300, 400], "log10_rate_constant_cm3_per_molecule_and_s": {"ωB97M-V": [-17.0, -16.5, -16.2, -15.9], "PW6B95-D3(BJ)": [-17.2, -16.7, -16.3, -16.0], "PBE0-D3(BJ)": [-16.5, -16.1, -15.9, -15.6], "r²SCAN-D4": [-16.4, -16.0, -15.8, -15.6], "range": [0.8, 0.7, 0.5, 0.4]}, "ωB97M-V_log10_chance_per_collision": [-7.6, -7.2, -6.9, -6.7], "ωB97M-V_limited_at_300_°C_by": "a saddle", "ωB97M-V_tunnelling_factor_at_the_highest_saddle": [1.0, 1.0, 1.0, 1.0]}, "run_times": ["search over shapes, conformers and spins, with the learned potential OrbMol-v2 (31 atoms): 189 s on 16 vCPUs (AMD EPYC).", "ωB97X-D3(BJ) relaxations and vibrations, and single points in four functionals, in PySCF (31 atoms): 3,719 s on 32 vCPUs (AMD EPYC).", "search over shapes, conformers and spins, with the learned potential OrbMol-v2, 3 runs (6 to 22 atoms): 16 to 118 s each on 4 vCPUs (AMD EPYC).", "ωB97X-D3(BJ) relaxations and vibrations, and single points in four functionals, in PySCF (6 atoms): 35 s on 4 vCPUs (AMD EPYC).", "ωB97X-D3(BJ) relaxations and vibrations, and single points in four functionals, in PySCF (22 atoms): 2,428 s on 16 vCPUs (AMD EPYC).", "ωB97X-D3(BJ) relaxations and vibrations, and single points in four functionals, in PySCF (15 atoms): 399 s on 8 vCPUs (AMD EPYC).", "search for a reaction's path, with the learned potential OrbMol-v2, 2 runs (37 atoms): 2,921 to 3,842 s each on 16 vCPUs (AMD EPYC).", "ωB97X-D3(BJ) saddle search and vibrations, and single points in four functionals, in PySCF (37 atoms): 28,549 s on 32 vCPUs (AMD EPYC).", "ωB97X-D3(BJ) relaxation of a complex, its vibrations, and single points in four functionals, in PySCF (37 atoms): 9,877 s on 32 vCPUs (AMD EPYC)."]}